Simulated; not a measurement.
{"series": "On surfaces of HfO₂ that end in a halide, a metal atom takes 1 TMEDA", "what_changes": "the face or the site", "about": "These values are gathered from the members' own records, and the series may have further members that aren't given here. A pair of members is compared in the methods that have both. The methods disagree on it if two put it in opposite orders, each by more than any stated margin, and it's otherwise too close to tell if one is within that margin. Signs are counted likewise. A percentage is null where the mean size is within the margin. Agreement between methods doesn't show that they're right.", "quantities": [{"quantity": "the energy to take up the last ligand, in eV", "methods_and_checks": ["A model of a step in thermal atomic layer etching. Materials and reagents are varied systematically, so this pair needn't be a known or workable etch. Each value is the energy of its equation's right side less the left, so a large positive one is a very unfavourable step. What isn't in square brackets is a gas. Each gas is the one written molecule, though some would condense or form dimers, as those of Al and Ga do strongly. Plane-wave PAW DFT, with no zero-point terms. Learned potentials proposed the structures, r²SCAN+rVV10 converged them, and any other method is a single point on those. RPBE has no dispersion term, so can put a state that dispersion binds, as it does a large adsorbed molecule, far too high. This sort of step hasn't been checked against measurements on surfaces. With two or more ligands on the atom, one search alone can miss a far lower form. "], "members": [{"member": "amorphous HfO₂ with 6.7 F per nm²", "note": "[surface] + TMEDA → [Hf with 1 TMEDA]. It starts from a rebuilt surface, 0.21 eV below the prepared one in r²SCAN+rVV10, in which the Hf atom has 5 F and 1 O as neighbours. An O and an F beside that atom have traded sites. With 1 TMEDA, 1 of the surface's own O has changed site. That state's energy includes this, on which the methods can differ much. TMEDA is tetramethylethylenediamine. By a learned potential, the surface with 1 TMEDA on its Hf atom is metastable by about 0.3 eV. The whole face can rebuild to a lower form. Its own record lists a doubt.", "r²SCAN+rVV10": -1.95, "HSE06-D3(BJ)": -1.77, "rev-vdW-DF2": -1.56, "RPBE": 0.31, "ωB97M-V": -2.0}, {"member": "chlorinated monoclinic HfO₂(-111), with 9.2 Cl per nm²", "note": "[surface] + TMEDA → [Hf with 1 TMEDA]. It starts from a rebuilt surface, 0.76 eV below the prepared one in r²SCAN+rVV10, in which the Hf atom has already come out onto the surface, 3.2 Å from its site, and has 5 Cl and 1 O as neighbours. Some O and Cl have also changed sites. With 1 TMEDA, 1 of the surface's own O has changed site. That state's energy includes this, on which the methods can differ much. With 1 TMEDA, the Hf atom has moved 5.8 Å from its place in the rebuilt surface, and is already partly removed. TMEDA is tetramethylethylenediamine. Its own record lists a doubt.", "r²SCAN+rVV10": -1.12, "HSE06-D3(BJ)": -1.05, "rev-vdW-DF2": -1.08, "RPBE": -0.45, "ωB97M-V": -1.18}, {"member": "fluorinated monoclinic HfO₂(-111), with 18.3 F per nm²", "note": "[surface] + TMEDA → [Hf with 1 TMEDA]. It starts from a rebuilt surface, 1.19 eV below the prepared one in r²SCAN+rVV10, in which the Hf atom has already come out onto the surface, 6.3 Å from its site, and has 6 F as neighbours. An O and an F have also traded sites 8 Å from that atom, which gives 0.2 eV of that gain. With 1 TMEDA, 1 of the surface's own O has changed site. That state's energy includes this, on which the methods can differ much. With 1 TMEDA, the Hf atom has moved 6.4 Å from its place in the rebuilt surface. TMEDA is tetramethylethylenediamine. The whole face can rebuild to a lower form. Its own record lists a doubt.", "r²SCAN+rVV10": -3.06, "HSE06-D3(BJ)": -2.7, "rev-vdW-DF2": -2.37, "ωB97M-V": -3.18}]}, {"quantity": "the energy for the atom to leave with its ligands, in eV", "methods_and_checks": ["A model of a step in thermal atomic layer etching. Materials and reagents are varied systematically, so this pair needn't be a known or workable etch. Each value is the energy of its equation's right side less the left, so a large positive one is a very unfavourable step. What isn't in square brackets is a gas. Each gas is the one written molecule, though some would condense or form dimers, as those of Al and Ga do strongly. Plane-wave PAW DFT, with no zero-point terms. Learned potentials proposed the structures, r²SCAN+rVV10 converged them, and any other method is a single point on those. RPBE has no dispersion term, so can put a state that dispersion binds, as it does a large adsorbed molecule, far too high. This sort of step hasn't been checked against measurements on surfaces. With two or more ligands on the atom, one search alone can miss a far lower form. "], "members": [{"member": "amorphous HfO₂ with 6.7 F per nm²", "note": "[Hf with 1 TMEDA] → [vacancy] + HfF₄(TMEDA). It starts from a rebuilt surface, 0.21 eV below the prepared one in r²SCAN+rVV10, in which the Hf atom has 5 F and 1 O as neighbours. An O and an F beside that atom have traded sites. With 1 TMEDA, 1 of the surface's own O has changed site. That state's energy includes this, on which the methods can differ much. Around the vacancy, 1 of the surface's own O has changed site. That state's energy includes this, on which the methods can differ much. By a learned potential, the surface with 1 TMEDA on its Hf atom is metastable by about 0.3 eV. The whole face can rebuild to a lower form. Its own record lists a doubt.", "r²SCAN+rVV10": 4.32, "HSE06-D3(BJ)": 4.12, "rev-vdW-DF2": 3.34, "RPBE": 0.67, "ωB97M-V": 4.46}, {"member": "chlorinated monoclinic HfO₂(-111), with 9.2 Cl per nm²", "note": "[Hf with 1 TMEDA] → [vacancy] + HfCl₄(TMEDA). It starts from a rebuilt surface, 0.76 eV below the prepared one in r²SCAN+rVV10, in which the Hf atom has already come out onto the surface, 3.2 Å from its site, and has 5 Cl and 1 O as neighbours. Some O and Cl have also changed sites. With 1 TMEDA, 1 of the surface's own O has changed site. That state's energy includes this, on which the methods can differ much. With 1 TMEDA, the Hf atom has moved 5.8 Å from its place in the rebuilt surface, and is already partly removed. Around the vacancy, 1 of the surface's own O has changed site. That state's energy includes this, on which the methods can differ much. Its own record lists a doubt.", "r²SCAN+rVV10": 1.52, "HSE06-D3(BJ)": 1.79, "rev-vdW-DF2": 1.3, "ωB97M-V": 1.66}, {"member": "fluorinated monoclinic HfO₂(-111), with 18.3 F per nm²", "note": "[Hf with 1 TMEDA] → [vacancy] + HfF₄(TMEDA). It starts from a rebuilt surface, 1.19 eV below the prepared one in r²SCAN+rVV10, in which the Hf atom has already come out onto the surface, 6.3 Å from its site, and has 6 F as neighbours. An O and an F have also traded sites 8 Å from that atom, which gives 0.2 eV of that gain. With 1 TMEDA, 1 of the surface's own O has changed site. That state's energy includes this, on which the methods can differ much. With 1 TMEDA, the Hf atom has moved 6.4 Å from its place in the rebuilt surface. The whole face can rebuild to a lower form. Its own record lists a doubt.", "r²SCAN+rVV10": 3.68, "HSE06-D3(BJ)": 3.36, "rev-vdW-DF2": 2.71, "ωB97M-V": 3.85}]}, {"quantity": "the energy of the whole removal from this site, in eV", "methods_and_checks": ["A model of a step in thermal atomic layer etching. Materials and reagents are varied systematically, so this pair needn't be a known or workable etch. Each value is the energy of its equation's right side less the left, so a large positive one is a very unfavourable step. What isn't in square brackets is a gas. Each gas is the one written molecule, though some would condense or form dimers, as those of Al and Ga do strongly. Plane-wave PAW DFT, with no zero-point terms. Learned potentials proposed the structures, r²SCAN+rVV10 converged them, and any other method is a single point on those. RPBE has no dispersion term, so can put a state that dispersion binds, as it does a large adsorbed molecule, far too high. This sort of step hasn't been checked against measurements on surfaces. With two or more ligands on the atom, one search alone can miss a far lower form. "], "members": [{"member": "amorphous HfO₂ with 6.7 F per nm²", "note": "[surface] + TMEDA → [vacancy] + HfF₄(TMEDA). It starts from a rebuilt surface, 0.21 eV below the prepared one in r²SCAN+rVV10, in which the Hf atom has 5 F and 1 O as neighbours. An O and an F beside that atom have traded sites. Around the vacancy, 1 of the surface's own O has changed site. That state's energy includes this, on which the methods can differ much. The whole face can rebuild to a lower form. Its own record lists a doubt.", "r²SCAN+rVV10": 2.37, "HSE06-D3(BJ)": 2.34, "rev-vdW-DF2": 1.79, "RPBE": 0.98, "ωB97M-V": 2.47}, {"member": "chlorinated monoclinic HfO₂(-111), with 9.2 Cl per nm²", "note": "[surface] + TMEDA → [vacancy] + HfCl₄(TMEDA). It starts from a rebuilt surface, 0.76 eV below the prepared one in r²SCAN+rVV10, in which the Hf atom has already come out onto the surface, 3.2 Å from its site, and has 5 Cl and 1 O as neighbours. Some O and Cl have also changed sites. Around the vacancy, 1 of the surface's own O has changed site. That state's energy includes this, on which the methods can differ much. Its own record lists a doubt.", "r²SCAN+rVV10": 0.4, "HSE06-D3(BJ)": 0.74, "rev-vdW-DF2": 0.22, "ωB97M-V": 0.48}, {"member": "fluorinated monoclinic HfO₂(-111), with 18.3 F per nm²", "note": "[surface] + TMEDA → [vacancy] + HfF₄(TMEDA). It starts from a rebuilt surface, 1.19 eV below the prepared one in r²SCAN+rVV10, in which the Hf atom has already come out onto the surface, 6.3 Å from its site, and has 6 F as neighbours. An O and an F have also traded sites 8 Å from that atom, which gives 0.2 eV of that gain. The whole face can rebuild to a lower form. Its own record lists a doubt.", "r²SCAN+rVV10": 0.62, "HSE06-D3(BJ)": 0.66, "rev-vdW-DF2": 0.34, "RPBE": 0.04, "ωB97M-V": 0.67}]}]}